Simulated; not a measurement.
{"material": "F-43m SiC(110) on R-3m CuGaO₂(01-12)", "family": "junctions of semiconductors and insulators", "design": {"substrate": "CuGaO2", "film": "SiC", "fit": 1}, "method": "One abrupt interface between two stoichiometric slabs in vacuum, at 0 K, with the film strained to the substrate. Indices are on the axes of each space group's standard setting. Each crystal was relaxed beforehand in r²SCAN+rVV10 in VASP. The learned potential PET-MAD ranked its faces and endings, and with D3 chose the arrangement, and but for magnetic metals and some other magnets set the film's thinning and inner displacements and each slab's far face, which DFT holds as they are. r²SCAN+rVV10 in our DFT code (PAW, 480 eV, dipole correction) relaxed up to 6 Å on each side of the interface, and the same atoms of each slab alone, for up to three pairs of endings. The values are those of the pair with the highest work of separation less the cost of its two cuts, which is the potential's less what the bare slabs gain in DFT. Band edges are those of the unstrained bulk crystals in HSE06, plus any spin–orbit shift from r²SCAN in VASP, lined up by the atoms' potentials in each slab's middle, and followed to the interface along any field there.", "check_against_measurements": {"summary": "The valence offsets were compared with published measurements on 103 pairs, whatever face was measured, and the conduction offsets on 40, many of them derived from measured gaps. They were 0.91 and 0.93 eV off (root mean square). Half of the valence offsets were within 0.38 eV, but 19 missed by over 1 eV, and the worst by 3.9 eV. Sorted afterwards, those with a face that is said to be made neutral by a partly filled plane, or with a warning of a field, did no better than predicting no change, and those with a gap of over 6 eV were about 1.2 eV off. The work and the dipole are unchecked. About a fifth of the library was added after this comparison: most of its magnets, ordered alloys and semimetals, every crystal of over 24 atoms, and those with Pr, Nd or a noble gas.", "properties": {"valence offset": {"bar": "missed, with a mean error in a change of 0.92 eV, against a bar of 0.35 and 1.76 for predicting no change", "least_change_taken_as_resolved": "0.95 eV"}, "conduction offset": {"bar": "missed, with a mean error in a change of 0.70 eV, against a bar of 0.35 and 1.42 for predicting no change", "least_change_taken_as_resolved": "0.95 eV"}}}, "known_limit": "Our DFT code often warns that a k-mesh, which is shifted off Γ, lacks the crystal's symmetry. For 107 bulk crystals with that warning, the HSE06 gaps were within 0.1 eV of VASP's. Its effect on the slabs is untested.", "warnings": ["Nothing tests how far the two crystals would react in time, or whether this interface could be grown. Other faces, endings or oxygen contents can give very different values."], "substrate": {"formula": "CuGaO2", "space_group": "R-3m", "lattice_lengths_A": [2.96, 2.96, 17.18], "face": "(01-12)", "cells_in_the_ending": 1, "outer_planes_before_relaxing": "O, CuGa at 0.5 Å, O at 1.1 Å, O at 2.5 Å", "on_the_relaxed_bare_face": "each element's outermost atom lies at a depth of 0.0 Å for O, 0.6 Å for Cu and 0.6 Å for Ga", "hse06_gap_eV": 2.44, "r2scan_rvv10_gap_without_spin_orbit_coupling_eV": 1.27, "spin_orbit_coupling_included": true, "bare_ionisation_energy_eV": 5.92, "bare_electron_affinity_eV": 3.48}, "film": {"formula": "SiC", "space_group": "F-43m", "lattice_lengths_A": [4.35, 4.35, 4.35], "face": "(110)", "cells_in_the_ending": 1, "outer_planes_before_relaxing": "SiC, SiC at 1.5 Å", "on_the_relaxed_bare_face": "each element's outermost atom lies at a depth of 0.0 Å for C and 0.2 Å for Si", "note": "The lattice lengths are the unstrained crystal's, and the bare levels the strained film's.", "hse06_gap_eV": 2.22, "r2scan_rvv10_gap_without_spin_orbit_coupling_eV": 1.68, "spin_orbit_coupling_included": false, "bare_ionisation_energy_eV": 6.68, "bare_electron_affinity_eV": 4.46}, "fit": "4 cells of SiC(110) on 3 of CuGaO₂(01-12), with [1-10] along [01-1-1], in 53.1 Å² and 204 atoms; the film is strained by +2.1% and −2.9% in the plane and −0.4% along its normal", "values": {"valence_offset_eV": -0.52, "conduction_offset_eV": -0.73, "work_of_separation_J_per_m2": 2.08, "shortest_distance_across_A": 1.67, "interface_dipole_eV": 0.25, "alignment": "staggered (type II), with the lower conduction edge in SiC and the higher valence edge in CuGaO₂"}, "standard_errors": {}, "definitions": {"valence_offset_eV": "The film's valence edge less the substrate's.", "conduction_offset_eV": "The film's conduction edge less the substrate's.", "work_of_separation_J_per_m2": "The energy to part the interface into two relaxed slabs, with the film still strained.", "shortest_distance_across_A": "The shortest distance between an atom of the substrate and one of the film.", "interface_dipole_eV": "How far joining raises the film's levels against the substrate's, from where a common vacuum level puts them."}, "search": ["the learned potential PET-MAD, with D3's dispersion, relaxed 32 placings, and has a work of separation of 2.12 J/m² for this one", "CuGaO₂ ends, before relaxing and in one cell of its face, in O, CuGa at 0.5 Å, O at 1.1 Å, O at 2.5 Å", "SiC ends, before relaxing and in one cell of its face, in SiC, SiC at 1.5 Å"], "other_endings": [], "bonding": "shortest distance across 1.67 Å (Si–O, the film's atom first); contacts within 1.17 times their covalent radii and 0.7 Å of both atoms' shortest: Si–O 3.8 per nm² at 1.67–1.68 Å, C–Cu 3.8 per nm² at 1.95–2.00 Å, C–Ga 3.8 per nm² at 2.02–2.23 Å, Si–Cu 3.8 per nm² at 2.33–2.59 Å", "structure": {"cell_A": [[0.0, 5.976, 0.0], [-8.88, 0.0, 0.0], [0.0, 0.0, 53.76]], "symbols": "O Cu Ga O O Cu Ga O O Cu Ga O O Cu Ga O O Cu Ga O O Cu Ga O O Cu Ga O O Cu Ga O O Cu Ga O O Cu Ga O O Cu Ga O O Cu Ga O O Cu Ga O O Cu Ga O O Cu Ga O O Cu Ga O O Cu Ga O O Cu Ga O O Cu Ga O O Cu Ga O O Cu Ga O O Cu Ga O O Cu Ga O O Cu Ga O O Cu Ga O O Cu Ga O O Cu Ga O Si C Si C Si C Si C Si C Si C Si C Si C Si C Si C Si C Si C Si C Si C Si C Si C Si C Si C Si C Si C Si C Si C Si C Si C Si C Si C Si C Si C Si C Si C Si C Si C Si C Si C Si C Si C Si C Si C Si C Si C Si C Si C Si C Si C Si C Si C Si C Si C", "substrate_atoms": 108, "positions_from_the_learned_potential_A": [[-5.92, 1.85, 7.3], [-5.92, 0.08, 7.87], [-4.44, 2.86, 7.88], [-2.96, 4.23, 8.25], [-4.44, 2.61, 9.8], [-4.44, 0.84, 10.3], [-5.92, 3.85, 10.23], [-4.44, 5.04, 10.77], [-5.92, 3.35, 12.17], [-5.92, 1.58, 12.7], [-4.44, 4.57, 12.7], [-2.96, 5.78, 13.23], [-4.44, 4.09, 14.63], [-4.44, 2.31, 15.16], [-5.92, 5.3, 15.16], [-4.44, 0.54, 15.69], [-5.92, 4.82, 17.09], [-5.92, 3.04, 17.61], [-4.44, 0.06, 17.61], [-2.96, 1.27, 18.14], [-4.44, 5.55, 19.54], [-4.44, 3.78, 20.07], [-5.92, 0.79, 20.07], [-4.44, 2.0, 20.6], [-5.92, 0.31, 22.0], [-5.92, 4.51, 22.53], [-4.44, 1.52, 22.53], [-2.91, 2.72, 23.05], [-4.45, 1.08, 24.44], [-4.4, 5.26, 24.71], [-5.98, 2.29, 24.93], [-4.35, 3.51, 25.23], [-5.86, 2.0, 26.83], [-5.78, 0.39, 27.88], [-4.56, 3.41, 27.07], [-3.77, 4.33, 28.45], [-2.96, 1.85, 7.3], [-2.96, 0.08, 7.87], [-1.48, 2.86, 7.88], [-8.88, 4.23, 8.25], [-1.48, 2.61, 9.8], [-1.48, 0.84, 10.3], [-2.96, 3.85, 10.23], [-1.48, 5.04, 10.77], [-2.96, 3.35, 12.17], [-2.96, 1.58, 12.7], [-1.48, 4.57, 12.7], [-0.0, 5.78, 13.23], [-1.48, 4.09, 14.63], [-1.48, 2.31, 15.16], [-2.96, 5.3, 15.16], [-1.48, 0.54, 15.69], [-2.96, 4.82, 17.09], [-2.96, 3.04, 17.61], [-1.48, 0.06, 17.61], [-0.0, 1.27, 18.14], [-1.48, 5.55, 19.54], [-1.48, 3.78, 20.07], [-2.96, 0.79, 20.07], [-1.48, 2.0, 20.6], [-2.96, 0.31, 22.0], [-2.96, 4.51, 22.53], [-1.48, 1.52, 22.53], [-0.04, 2.73, 23.06], [-1.44, 1.08, 24.58], [-1.44, 5.27, 25.13], [-2.95, 2.23, 24.99], [-1.5, 3.51, 25.74], [-3.1, 1.91, 26.98], [-2.81, 0.36, 28.19], [-1.56, 2.84, 27.58], [-8.55, 4.51, 28.24], [-0.0, 1.85, 7.3], [-8.88, 0.08, 7.87], [-7.4, 2.86, 7.88], [-5.92, 4.23, 8.25], [-7.4, 2.61, 9.8], [-7.4, 0.84, 10.3], [-0.0, 3.85, 10.23], [-7.4, 5.04, 10.77], [-8.88, 3.35, 12.17], [0.0, 1.58, 12.7], [-7.4, 4.57, 12.7], [-5.92, 5.78, 13.23], [-7.4, 4.09, 14.63], [-7.4, 2.31, 15.16], [0.0, 5.3, 15.16], [-7.4, 0.54, 15.69], [-8.88, 4.82, 17.09], [0.0, 3.04, 17.61], [-7.4, 0.06, 17.61], [-5.92, 1.27, 18.14], [-7.4, 5.55, 19.54], [-7.4, 3.78, 20.07], [0.0, 0.79, 20.07], [-7.4, 2.0, 20.6], [-8.88, 0.31, 22.0], [0.0, 4.51, 22.53], [-7.4, 1.52, 22.53], [-5.93, 2.73, 23.01], [-7.43, 1.05, 24.46], [-7.42, 5.24, 24.88], [-8.87, 2.33, 25.02], [-7.46, 3.48, 25.36], [-8.72, 2.05, 27.13], [-8.49, 0.35, 27.78], [-7.16, 3.27, 27.67], [-6.02, 4.64, 27.06], [-2.87, 5.93, 46.21], [-3.74, 4.43, 46.46], [-4.87, 4.43, 45.0], [-1.53, 5.93, 44.96], [-2.65, 5.93, 43.4], [-3.77, 4.43, 43.42], [-4.87, 4.43, 41.89], [-1.55, 5.93, 41.88], [-2.65, 5.93, 40.36], [-3.77, 4.43, 40.36], [-4.87, 4.43, 38.82], [-1.55, 5.93, 38.82], [-2.65, 5.93, 37.29], [-3.77, 4.43, 37.29], [-4.87, 4.43, 35.76], [-1.55, 5.93, 35.76], [-2.65, 5.93, 34.24], [-3.76, 4.43, 34.24], [-4.86, 4.43, 32.72], [-1.56, 5.93, 32.71], [-2.67, 5.92, 31.18], [-3.76, 4.42, 31.2], [-4.88, 4.42, 29.71], [-1.58, 5.9, 29.68], [-7.31, 5.93, 46.21], [-8.18, 4.43, 46.46], [-0.43, 4.43, 45.0], [-5.97, 5.93, 44.96], [-7.09, 5.93, 43.4], [-8.21, 4.43, 43.42], [-0.43, 4.43, 41.89], [-5.99, 5.93, 41.88], [-7.09, 5.93, 40.36], [-8.21, 4.43, 40.36], [-0.43, 4.43, 38.82], [-5.99, 5.93, 38.82], [-7.09, 5.93, 37.29], [-8.21, 4.43, 37.29], [-0.43, 4.43, 35.76], [-5.99, 5.93, 35.76], [-7.08, 5.93, 34.24], [-8.21, 4.43, 34.23], [-0.43, 4.44, 32.71], [-5.98, 5.92, 32.71], [-7.08, 5.91, 31.18], [-8.22, 4.44, 31.18], [-0.47, 4.46, 29.7], [-5.94, 5.88, 29.75], [-2.87, 2.94, 46.21], [-3.74, 1.44, 46.46], [-4.87, 1.44, 45.0], [-1.53, 2.94, 44.96], [-2.65, 2.94, 43.4], [-3.77, 1.45, 43.42], [-4.87, 1.45, 41.89], [-1.55, 2.94, 41.88], [-2.65, 2.94, 40.36], [-3.77, 1.45, 40.36], [-4.87, 1.45, 38.82], [-1.55, 2.94, 38.82], [-2.65, 2.94, 37.29], [-3.77, 1.45, 37.29], [-4.87, 1.45, 35.76], [-1.55, 2.94, 35.76], [-2.64, 2.94, 34.22], [-3.77, 1.45, 34.23], [-4.87, 1.45, 32.71], [-1.54, 2.94, 32.67], [-2.64, 2.95, 31.11], [-3.75, 1.47, 31.14], [-5.08, 1.45, 29.84], [-1.44, 2.92, 29.6], [-7.31, 2.94, 46.21], [-8.18, 1.44, 46.46], [-0.43, 1.44, 45.0], [-5.97, 2.94, 44.96], [-7.09, 2.94, 43.4], [-8.21, 1.45, 43.42], [-0.43, 1.45, 41.89], [-5.99, 2.94, 41.88], [-7.09, 2.94, 40.36], [-8.21, 1.45, 40.36], [-0.43, 1.45, 38.82], [-5.99, 2.94, 38.82], [-7.09, 2.94, 37.29], [-8.21, 1.45, 37.29], [-0.43, 1.45, 35.76], [-5.99, 2.94, 35.76], [-7.09, 2.94, 34.23], [-8.2, 1.45, 34.24], [-0.43, 1.44, 32.73], [-5.99, 2.94, 32.69], [-7.09, 2.96, 31.15], [-8.17, 1.44, 31.2], [-0.54, 1.37, 29.88], [-6.04, 2.98, 29.6]], "relaxed_positions_A": [[-5.92, 1.85, 7.3], [-5.92, 0.08, 7.87], [-4.44, 2.86, 7.88], [-2.96, 4.23, 8.25], [-4.44, 2.61, 9.8], [-4.44, 0.84, 10.3], [-5.92, 3.85, 10.23], [-4.44, 5.04, 10.77], [-5.92, 3.35, 12.17], [-5.92, 1.58, 12.7], [-4.44, 4.57, 12.7], [-2.96, 5.78, 13.23], [-4.44, 4.09, 14.63], [-4.44, 2.31, 15.16], [-5.92, 5.3, 15.16], [-4.44, 0.54, 15.69], [-5.92, 4.82, 17.09], [-5.92, 3.04, 17.61], [-4.44, 0.06, 17.61], [-2.96, 1.27, 18.14], [-4.44, 5.55, 19.54], [-4.44, 3.78, 20.07], [-5.92, 0.79, 20.07], [-4.44, 2.0, 20.6], [-5.92, 0.31, 22.0], [-5.92, 4.51, 22.53], [-4.44, 1.52, 22.53], [-2.92, 2.72, 23.05], [-4.45, 1.09, 24.44], [-4.4, 5.27, 24.73], [-5.98, 2.3, 24.93], [-4.35, 3.53, 25.23], [-5.86, 2.0, 26.84], [-5.76, 0.39, 27.88], [-4.57, 3.42, 27.07], [-3.78, 4.33, 28.44], [-2.96, 1.85, 7.3], [-2.96, 0.08, 7.87], [-1.48, 2.86, 7.88], [-8.88, 4.23, 8.25], [-1.48, 2.61, 9.8], [-1.48, 0.84, 10.3], [-2.96, 3.85, 10.23], [-1.48, 5.04, 10.77], [-2.96, 3.35, 12.17], [-2.96, 1.58, 12.7], [-1.48, 4.57, 12.7], [0.0, 5.78, 13.23], [-1.48, 4.09, 14.63], [-1.48, 2.31, 15.16], [-2.96, 5.3, 15.16], [-1.48, 0.54, 15.69], [-2.96, 4.82, 17.09], [-2.96, 3.04, 17.61], [-1.48, 0.06, 17.61], [0.0, 1.27, 18.14], [-1.48, 5.55, 19.54], [-1.48, 3.78, 20.07], [-2.96, 0.79, 20.07], [-1.48, 2.0, 20.6], [-2.96, 0.31, 22.0], [-2.96, 4.51, 22.53], [-1.48, 1.52, 22.53], [-0.04, 2.73, 23.05], [-1.45, 1.08, 24.57], [-1.44, 5.28, 25.12], [-2.94, 2.24, 24.99], [-1.49, 3.52, 25.72], [-3.09, 1.93, 26.98], [-2.79, 0.39, 28.17], [-1.56, 2.88, 27.59], [-8.56, 4.53, 28.24], [-0.0, 1.85, 7.3], [-8.88, 0.08, 7.87], [-7.4, 2.86, 7.88], [-5.92, 4.23, 8.25], [-7.4, 2.61, 9.8], [-7.4, 0.84, 10.3], [-0.0, 3.85, 10.23], [-7.4, 5.04, 10.77], [-8.88, 3.35, 12.17], [0.0, 1.58, 12.7], [-7.4, 4.57, 12.7], [-5.92, 5.78, 13.23], [-7.4, 4.09, 14.63], [-7.4, 2.31, 15.16], [0.0, 5.3, 15.16], [-7.4, 0.54, 15.69], [-8.88, 4.82, 17.09], [0.0, 3.04, 17.61], [-7.4, 0.06, 17.61], [-5.92, 1.27, 18.14], [-7.4, 5.55, 19.54], [-7.4, 3.78, 20.07], [0.0, 0.79, 20.07], [-7.4, 2.0, 20.6], [-8.88, 0.31, 22.0], [0.0, 4.51, 22.53], [-7.4, 1.52, 22.53], [-5.93, 2.73, 23.01], [-7.43, 1.05, 24.46], [-7.43, 5.25, 24.9], [-8.87, 2.34, 25.02], [-7.46, 3.48, 25.34], [-8.71, 2.06, 27.16], [-8.49, 0.33, 27.68], [-7.15, 3.29, 27.7], [-6.04, 4.66, 27.05], [-2.87, 5.92, 46.23], [-3.74, 4.43, 46.48], [-4.87, 4.43, 45.02], [-1.53, 5.92, 44.98], [-2.65, 5.93, 43.41], [-3.77, 4.43, 43.44], [-4.87, 4.43, 41.91], [-1.55, 5.93, 41.9], [-2.65, 5.93, 40.38], [-3.77, 4.43, 40.38], [-4.87, 4.43, 38.84], [-1.55, 5.93, 38.84], [-2.65, 5.93, 37.31], [-3.77, 4.43, 37.31], [-4.87, 4.43, 35.78], [-1.55, 5.93, 35.78], [-2.65, 5.93, 34.25], [-3.77, 4.43, 34.25], [-4.86, 4.43, 32.73], [-1.56, 5.93, 32.72], [-2.67, 5.93, 31.18], [-3.75, 4.42, 31.21], [-4.87, 4.43, 29.72], [-1.58, 5.92, 29.7], [-7.31, 5.92, 46.23], [-8.18, 4.43, 46.48], [-0.43, 4.43, 45.02], [-5.97, 5.92, 44.98], [-7.09, 5.93, 43.41], [-8.21, 4.43, 43.44], [-0.43, 4.43, 41.91], [-5.99, 5.93, 41.9], [-7.09, 5.93, 40.38], [-8.21, 4.43, 40.38], [-0.43, 4.43, 38.84], [-5.99, 5.93, 38.84], [-7.09, 5.93, 37.31], [-8.21, 4.43, 37.31], [-0.43, 4.43, 35.78], [-5.99, 5.93, 35.78], [-7.08, 5.92, 34.25], [-8.21, 4.43, 34.25], [-0.43, 4.44, 32.72], [-5.98, 5.92, 32.72], [-7.08, 5.91, 31.17], [-8.22, 4.45, 31.19], [-0.47, 4.47, 29.71], [-5.92, 5.9, 29.77], [-2.87, 2.94, 46.23], [-3.74, 1.44, 46.48], [-4.87, 1.44, 45.02], [-1.53, 2.94, 44.98], [-2.65, 2.94, 43.41], [-3.77, 1.44, 43.44], [-4.87, 1.44, 41.91], [-1.55, 2.94, 41.9], [-2.65, 2.94, 40.38], [-3.77, 1.44, 40.38], [-4.87, 1.44, 38.84], [-1.55, 2.94, 38.84], [-2.65, 2.94, 37.31], [-3.77, 1.44, 37.31], [-4.87, 1.44, 35.78], [-1.55, 2.94, 35.78], [-2.64, 2.94, 34.23], [-3.77, 1.45, 34.24], [-4.88, 1.45, 32.72], [-1.54, 2.94, 32.69], [-2.63, 2.95, 31.12], [-3.75, 1.47, 31.16], [-5.06, 1.47, 29.83], [-1.44, 2.93, 29.6], [-7.31, 2.94, 46.23], [-8.18, 1.44, 46.48], [-0.43, 1.44, 45.02], [-5.97, 2.94, 44.98], [-7.09, 2.94, 43.41], [-8.21, 1.44, 43.44], [-0.43, 1.44, 41.91], [-5.99, 2.94, 41.9], [-7.09, 2.94, 40.38], [-8.21, 1.44, 40.38], [-0.43, 1.44, 38.84], [-5.99, 2.94, 38.84], [-7.09, 2.94, 37.31], [-8.21, 1.44, 37.31], [-0.43, 1.44, 35.78], [-5.99, 2.94, 35.78], [-7.09, 2.94, 34.24], [-8.2, 1.44, 34.25], [-0.43, 1.44, 32.73], [-6.0, 2.94, 32.71], [-7.1, 2.97, 31.15], [-8.17, 1.44, 31.2], [-0.53, 1.38, 29.85], [-6.04, 2.99, 29.61]], "largest_force_eV_per_A": 0.045}, "run_times": ["structure search with the learned potential PET-MAD and D3 (204 atoms): 589 s on 16 vCPUs (AMD EPYC).", "r²SCAN+rVV10 potentials and edges of a bulk crystal in our DFT code, 2 runs (2 to 4 atoms): 4 to 6 s each on 16 vCPUs (AMD EPYC, Intel Xeon).", "HSE06 band edges of a bulk crystal in our DFT code, 2 runs (2 to 4 atoms): 8 to 13 s each on 16 vCPUs (Intel Xeon).", "r²SCAN+rVV10 relaxation of a slab in our DFT code, 3 runs (96 to 204 atoms): 69 to 500 s each on 16 vCPUs (AMD EPYC).", "r²SCAN+rVV10 single point of a slab in our DFT code, 3 runs (96 to 204 atoms): 53 to 487 s each on 16 vCPUs (AMD EPYC, Intel Xeon)."]}